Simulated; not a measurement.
{"series": "added HX (1.7 per nm²), on bare amorphous InGaZnO₄", "what_changes": "the halogen X", "about": "These values are gathered from the members' own records, and the series may have further members that aren't given here. A pair of members is compared in the methods that have both. The methods disagree on it if two put it in opposite orders, each by more than any stated margin, and it's otherwise too close to tell if one is within that margin. Signs are counted likewise. A percentage is null where the mean size is within the margin. Agreement between methods doesn't show that they're right.", "quantities": [{"quantity": "the mean energy of HX(g) → HX(surface, split or whole), in eV", "methods_and_checks": ["r²SCAN+rVV10, on the lowest structures that a search on learned potentials and DFT's relaxations found. A mean or a change counts from the starting surface. RPBE, rev-vdW-DF2 and HSE06 are single points on the r²SCAN+rVV10 structures and lattice, and of those only rev-vdW-DF2 has dispersion. The cell keeps the untreated lattice, so a modified layer can be strained. Energies have no zero-point, thermal or spin–orbit terms, and none is a barrier. These values haven't been checked against measurements."], "members": [{"member": "F", "note": "Back bonds broken in the cell: 1. Added atoms that lie beneath a neighbour, other than H on N, O or a halogen: 1. Still whole: 0 of the 2 HF. A structure with no broken back bond, and no added atom beneath a neighbour, is within 0.01 eV for each added atom, which is too near to rank.", "r²SCAN+rVV10": -1.96, "RPBE": -1.16, "rev-vdW-DF2": -1.61, "HSE06": -1.64}, {"member": "Cl", "note": "Back bonds broken in the cell: 1. Added atoms that lie beneath a neighbour, other than H on N, O or a halogen: 0. Still whole: 0 of the 2 HCl.", "r²SCAN+rVV10": -2.41, "RPBE": -1.71, "rev-vdW-DF2": -2.1, "HSE06": -2.2}, {"member": "Br", "note": "Back bonds broken in the cell: 1. Added atoms that lie beneath a neighbour, other than H on N, O or a halogen: 0. Still whole: 0 of the 2 HBr.", "r²SCAN+rVV10": -2.59, "RPBE": -1.84, "rev-vdW-DF2": -2.27, "HSE06": -2.36}], "agreement": {"margin": 0.03, "all methods": {"on_each_member's_sign": {"agree": 3, "disagree": 0}, "on_each_pair's_order": {"agree": 3, "disagree": 0}}, "RPBE against r²SCAN+rVV10": {"on_each_member's_sign": {"agree": 3, "disagree": 0}, "on_each_pair's_order": {"agree": 3, "disagree": 0}, "mean_difference": 0.75, "mean_absolute_difference_as_percent_of_the_mean_size": 32.3, "mean_absolute_difference_in_changes_between_members_as_percent_of_their_mean_size": 15.9}, "rev-vdW-DF2 against r²SCAN+rVV10": {"on_each_member's_sign": {"agree": 3, "disagree": 0}, "on_each_pair's_order": {"agree": 3, "disagree": 0}, "mean_difference": 0.327, "mean_absolute_difference_as_percent_of_the_mean_size": 14.1, "mean_absolute_difference_in_changes_between_members_as_percent_of_their_mean_size": 6.3}, "HSE06 against r²SCAN+rVV10": {"on_each_member's_sign": {"agree": 3, "disagree": 0}, "on_each_pair's_order": {"agree": 3, "disagree": 0}, "mean_difference": 0.253, "mean_absolute_difference_as_percent_of_the_mean_size": 10.9, "mean_absolute_difference_in_changes_between_members_as_percent_of_their_mean_size": 17.5}}}, {"quantity": "the rise of the vacuum level over the slab's inside, in eV", "methods_and_checks": ["r²SCAN+rVV10, on the lowest structures that a search on learned potentials and DFT's relaxations found. A mean or a change counts from the starting surface. RPBE, rev-vdW-DF2 and HSE06 are single points on the r²SCAN+rVV10 structures and lattice, and of those only rev-vdW-DF2 has dispersion. The cell keeps the untreated lattice, so a modified layer can be strained. Energies have no zero-point, thermal or spin–orbit terms, and none is a barrier. These values haven't been checked against measurements. A rebuilt layer's shift of levels depends on the structure that its search ended in, which all the methods share. In 76 such layers a second search moved it by a mean 22% (0.24 eV) in r²SCAN+rVV10, and by up to 2 eV, with a change of sign. It moved 78 plain overlayers' shifts by a mean 4%, and seven of those by 0.05 to 0.5 eV."], "members": [{"member": "F", "r²SCAN+rVV10": -0.52, "RPBE": -0.46, "rev-vdW-DF2": -0.47, "HSE06": -0.54}, {"member": "Cl", "r²SCAN+rVV10": 0.21, "RPBE": 0.24, "rev-vdW-DF2": 0.2, "HSE06": 0.23}, {"member": "Br", "r²SCAN+rVV10": 0.14, "RPBE": 0.17, "rev-vdW-DF2": 0.11, "HSE06": 0.16}], "agreement": {"margin": 0.03, "all methods": {"on_each_member's_sign": {"agree": 3, "disagree": 0}, "on_each_pair's_order": {"agree": 3, "disagree": 0}}, "RPBE against r²SCAN+rVV10": {"on_each_member's_sign": {"agree": 3, "disagree": 0}, "on_each_pair's_order": {"agree": 3, "disagree": 0}, "mean_difference": 0.04, "mean_absolute_difference_as_percent_of_the_mean_size": 13.8, "mean_absolute_difference_in_changes_between_members_as_percent_of_their_mean_size": 4.1}, "rev-vdW-DF2 against r²SCAN+rVV10": {"on_each_member's_sign": {"agree": 3, "disagree": 0}, "on_each_pair's_order": {"agree": 3, "disagree": 0}, "mean_difference": 0.00333, "mean_absolute_difference_as_percent_of_the_mean_size": 10.3, "mean_absolute_difference_in_changes_between_members_as_percent_of_their_mean_size": 11.0}, "HSE06 against r²SCAN+rVV10": {"on_each_member's_sign": {"agree": 3, "disagree": 0}, "on_each_pair's_order": {"agree": 3, "disagree": 0}, "mean_difference": 0.00667, "mean_absolute_difference_as_percent_of_the_mean_size": 6.9, "mean_absolute_difference_in_changes_between_members_as_percent_of_their_mean_size": 5.5}}}, {"quantity": "the energy to take off ZnX₂(g), in eV", "methods_and_checks": ["r²SCAN+rVV10. Each value is one local removal from the lowest structure that a search found, with ligands from within 5 Å. What stays behind was only relaxed, so a value is an upper bound, and can jump by several eV between members with the atom that was within reach and how well its hole heals. All the methods share those structures, so their agreement doesn't make such a jump a trend in etching. None has been checked against a measurement. RPBE, rev-vdW-DF2 and HSE06 are single points on the r²SCAN+rVV10 structures and lattice, and of those only rev-vdW-DF2 has dispersion. The cell keeps the untreated lattice, so a modified layer can be strained. Energies have no zero-point, thermal or spin–orbit terms, and none is a barrier."], "members": [{"member": "F", "note": "Bonds cut: 3 Zn–O, 1 In–F and 2 Ga–F. It had 1 of its 2 ligands, and took 1 from other atoms. With the rest in its lowest known form it would be 3.98 eV in r²SCAN+rVV10.", "r²SCAN+rVV10": 5.31, "RPBE": 3.08, "rev-vdW-DF2": 4.3, "HSE06": 4.54}, {"member": "Cl", "note": "Bonds cut: 1 Ga–Cl, 3 Zn–O and 1 Zn–Cl. It had 1 of its 2 ligands, and took 1 from other atoms.", "r²SCAN+rVV10": 3.57, "RPBE": 1.9, "rev-vdW-DF2": 2.96, "HSE06": 2.82}, {"member": "Br", "note": "Bonds cut: 3 Zn–O, 1 Zn–Br and 1 Ga–Br. It had 1 of its 2 ligands, and took 1 from other atoms.", "r²SCAN+rVV10": 3.58, "RPBE": 1.82, "rev-vdW-DF2": 2.97, "HSE06": 2.75}], "agreement": {"margin": 0.03, "all methods": {"on_each_member's_sign": {"agree": 3, "disagree": 0}, "on_each_pair's_order": {"agree": 2, "disagree": 0, "too_close_to_tell": 1}}, "RPBE against r²SCAN+rVV10": {"on_each_member's_sign": {"agree": 3, "disagree": 0}, "on_each_pair's_order": {"agree": 2, "disagree": 0, "too_close_to_tell": 1}, "mean_difference": -1.89, "mean_absolute_difference_as_percent_of_the_mean_size": 45.4, "mean_absolute_difference_in_changes_between_members_as_percent_of_their_mean_size": 32.2}, "rev-vdW-DF2 against r²SCAN+rVV10": {"on_each_member's_sign": {"agree": 3, "disagree": 0}, "on_each_pair's_order": {"agree": 2, "disagree": 0, "too_close_to_tell": 1}, "mean_difference": -0.743, "mean_absolute_difference_as_percent_of_the_mean_size": 17.9, "mean_absolute_difference_in_changes_between_members_as_percent_of_their_mean_size": 23.0}, "HSE06 against r²SCAN+rVV10": {"on_each_member's_sign": {"agree": 3, "disagree": 0}, "on_each_pair's_order": {"agree": 2, "disagree": 0, "too_close_to_tell": 1}, "mean_difference": -0.783, "mean_absolute_difference_as_percent_of_the_mean_size": 18.9, "mean_absolute_difference_in_changes_between_members_as_percent_of_their_mean_size": 4.6}}}, {"quantity": "the energy to take off H₂O(g), in eV", "methods_and_checks": ["r²SCAN+rVV10. Each value is one local removal from the lowest structure that a search found, with ligands from within 5 Å. What stays behind was only relaxed, so a value is an upper bound, and can jump by several eV between members with the atom that was within reach and how well its hole heals. All the methods share those structures, so their agreement doesn't make such a jump a trend in etching. None has been checked against a measurement. RPBE, rev-vdW-DF2 and HSE06 are single points on the r²SCAN+rVV10 structures and lattice, and of those only rev-vdW-DF2 has dispersion. The cell keeps the untreated lattice, so a modified layer can be strained. Energies have no zero-point, thermal or spin–orbit terms, and none is a barrier."], "members": [{"member": "F", "note": "Bonds cut: 1 Zn–O, 2 Ga–O and 2 O–H. It had none of its 2 ligands, and took 2 from other atoms. With the rest in its lowest known form it would be 1.72 eV in r²SCAN+rVV10.", "r²SCAN+rVV10": 2.86, "RPBE": 2.07, "rev-vdW-DF2": 2.48, "HSE06": 2.72}, {"member": "Cl", "note": "Bonds cut: 1 Ga–O and 1 O–H. It had 1 of its 2 ligands, and took 1 from other atoms. With the rest in its lowest known form it would be 1.77 eV in r²SCAN+rVV10.", "r²SCAN+rVV10": 2.39, "RPBE": 1.6, "rev-vdW-DF2": 2.09, "HSE06": 2.14}, {"member": "Br", "note": "Bonds cut: 1 Ga–O and 1 O–H. It had 1 of its 2 ligands, and took 1 from other atoms. With the rest in its lowest known form it would be 1.73 eV in r²SCAN+rVV10.", "r²SCAN+rVV10": 2.38, "RPBE": 1.57, "rev-vdW-DF2": 2.07, "HSE06": 2.12}], "agreement": {"margin": 0.03, "all methods": {"on_each_member's_sign": {"agree": 3, "disagree": 0}, "on_each_pair's_order": {"agree": 2, "disagree": 0, "too_close_to_tell": 1}}, "RPBE against r²SCAN+rVV10": {"on_each_member's_sign": {"agree": 3, "disagree": 0}, "on_each_pair's_order": {"agree": 2, "disagree": 0, "too_close_to_tell": 1}, "mean_difference": -0.797, "mean_absolute_difference_as_percent_of_the_mean_size": 31.3, "mean_absolute_difference_in_changes_between_members_as_percent_of_their_mean_size": 4.2}, "rev-vdW-DF2 against r²SCAN+rVV10": {"on_each_member's_sign": {"agree": 3, "disagree": 0}, "on_each_pair's_order": {"agree": 2, "disagree": 0, "too_close_to_tell": 1}, "mean_difference": -0.33, "mean_absolute_difference_as_percent_of_the_mean_size": 13.0, "mean_absolute_difference_in_changes_between_members_as_percent_of_their_mean_size": 16.7}, "HSE06 against r²SCAN+rVV10": {"on_each_member's_sign": {"agree": 3, "disagree": 0}, "on_each_pair's_order": {"agree": 2, "disagree": 0, "too_close_to_tell": 1}, "mean_difference": -0.217, "mean_absolute_difference_as_percent_of_the_mean_size": 8.5, "mean_absolute_difference_in_changes_between_members_as_percent_of_their_mean_size": 25.0}}}]}